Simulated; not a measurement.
{"property": "nucleation of a metal on a surface: a small cluster, flat against heaped", "metal": "Re", "atoms": 4, "substrate": "bare cubic TaN(100), distorted", "series": ["Re clusters on bare cubic TaN(100), distorted, by the number of atoms", "Clusters of 4 atoms on bare cubic TaN(100), distorted, by the metal", "Clusters of 4 Re atoms, by the substrate"], "slab": "The slab was cut from the bulk crystal, with 3 atomic layers. The lowest is held at the bulk's places. Its cell has 96 atoms. Real cubic TaN has vacancies. This perfect, thin slab distorts, which in r²SCAN+rVV10 lifts one top N in four and lowers the energy by about 0.17 eV for each top Ta. That pattern is this cell's, not a measured one, and another functional or an adsorbate can change it. ", "method": "Plane-wave PAW DFT, with a dipole correction, a 3×3 k-mesh and 0.15 eV of Gaussian smearing, from which the energies are extrapolated to none. PBEsol (cutoff 510 eV) chose the structures. r²SCAN+rVV10 (510 eV) and RPBE (510 eV) relaxed those again wherever they give a value, with no wider search. All are on r²SCAN+rVV10's lattice. In the DFT code each final energy had a search for lower electronic states with collinear spins, which doesn't try every magnetic order. There is no spin–orbit, zero-point or thermal term, and no vibrations were calculated. The free atom is in each method's lowest state, which needn't be the real atom's.", "search": "The learned potentials PET-MAD-S v1.6.0 and PET-OMat-S v1.0.0 (with D3) and a third one relaxed 450 random, grown and altered starts, and any that split or came within 4.3 Å of its periodic image was dropped. PBEsol at 450 eV on a 2×2 k-mesh shifted off Γ began to relax 20 of their low structures, and went on with 7, of which 3 had the full settings. A potential also chose some of the relaxations' steps, but every structure here ends on DFT's own forces (at most 0.06 eV/Å, or 0.08 in the other relaxed methods).", "definitions": "A cluster is heaped if an atom sits on top of others, or stands over 1.2 Å above one and clearly further from the slab, so an upright one counts. Any other is called flat, and can be tilted, puckered or even three-dimensional. Either may be a saddle. One under which a bond of the slab has parted counts apart, as reacted. Reactions, alloying and defects weren't searched for. But for their difference, the energies are of the lower of flat and heaped, and a positive binding is a gain.", "known_errors": "This method missed our own marks against measurements. In r²SCAN+rVV10, dimers' binding on metals had a median error of 47% (0.09 eV; always guessing the measured median gives 34%), too strong in 6 of 14, with the right sign in 10 of 11 changes over 0.1 eV. Lone atoms' binding, nearly all on metals, had a median error of 26% (0.53 eV; always guessing the measured median gives 15%), too strong in 21 of 26, with the right sign in 48 of 62 changes over 0.1 eV. Whether the flat cluster of six is the lower gave the observed wetting in 50 of 59 pairs, and wrongly said 'wets' in 9 and 'does not wet' in 0, while guessing that metals alone are wetted gets 50. No nitride, silica or passivated face was among these. A search of twice the effort from another seed, on 25 random pairs of this sort, ended over 0.1 eV lower for 8 of 129 structures and as much higher for 1 (by at most 1.2 eV, or 11% of that one's binding against free atoms). It found 6 forms that the first hadn't, and missed 3. With a denser mesh (and a metal one layer thicker) or a wider sheet, the binding per atom of 12 clusters of four against free atoms moved by at most 0.09 eV (2%). Heaped less flat moved by at most 0.11 eV (10% of its mean size), but for one case whose new search missed the lowest heap, by 2.0 eV.", "doubts": ["Some of these results are doubtful; see the notes after them."], "energies_eV": {"heaped less flat, for the whole cluster (positive if flat is lower)": {"PBEsol": 0.93, "r²SCAN+rVV10": 0.62, "RPBE": 0.39}, "binding per atom, against lone adatoms": {"PBEsol": 1.51, "r²SCAN+rVV10": 1.36, "RPBE": 1.3}, "binding of the last atom, against a lone adatom": {"PBEsol": 2.49, "r²SCAN+rVV10": 2.22, "RPBE": 2.15}, "energy per atom over the bulk metal": {"PBEsol": 2.29, "r²SCAN+rVV10": 2.35, "RPBE": 2.24}, "binding per atom, against free atoms": {"PBEsol": 6.5, "r²SCAN+rVV10": 5.61, "RPBE": 4.81}, "binding against two clusters, of 2 and 2 atoms": {"PBEsol": 2.76, "r²SCAN+rVV10": 2.58, "RPBE": 2.45}}, "agreement_on_the_sign": {"heaped less flat, for the whole cluster (positive if flat is lower)": "all 3 methods agree", "binding per atom, against lone adatoms": "all 3 methods agree"}, "reacted_over_the_lowest_intact_in_PBEsol_eV": -1.33, "structures_in_PBEsol": {"surface_cell_ang": [[12.41, 0.0], [0.0, 12.41]], "flat": {"shape": "planar", "raised_atoms": 0, "distances_between_neighbours_ang": [2.41, 2.42, 2.42, 2.42], "each_atom's_nearest_in_the_slab_ang": ["N 2.00", "N 2.01", "N 2.01", "N 2.01"], "heights_over_the_clean_slab's_highest_atom_but_H_ang": [1.58, 1.58, 1.57, 1.58], "largest_move_of_a_slab_atom_but_H_ang": 0.38, "bader_charge_e": -0.19, "atoms'_Hirshfeld_moments_muB": [0.0, 0.0, 0.0, 0.0], "moment_of_the_cell_muB": 0.0, "work_function_eV": 4.35, "binding_within_the_cluster_lifted_off_and_frozen_eV": 14.1, "binding_of_that_frozen_cluster_to_the_slab_eV": 11.89, "distance_to_its_periodic_image_ang": 10.0, "atoms_from_its_middle_ang": ["Re 1.21 -1.21 0.00", "Re -1.21 -1.20 0.00", "Re -1.21 1.22 -0.01", "Re 1.20 1.20 0.01"], "nearest_slab_atoms_ang": ["N 1.53 -1.53 -1.95", "N -1.54 -1.58 -1.94", "N 1.61 1.55 -1.93", "N -1.62 1.62 -1.94", "Ta -0.03 0.05 -2.04", "Ta 0.06 3.25 -1.85", "Ta -3.26 -0.03 -1.88", "Ta 3.27 -0.04 -1.89", "Ta 0.01 -3.26 -1.91", "Ta 3.11 -3.02 -1.85", "Ta -3.17 -3.03 -1.87", "Ta 3.05 3.19 -1.89", "Ta -3.20 3.18 -1.90"]}, "heaped": {"shape": "three-dimensional", "raised_atoms": 1, "distances_between_neighbours_ang": [2.37, 2.43, 2.44, 2.62, 2.63], "each_atom's_nearest_in_the_slab_ang": ["N 2.01", "N 2.00", "N 2.02", "Ta 3.37"], "heights_over_the_clean_slab's_highest_atom_but_H_ang": [1.51, 1.53, 1.51, 3.1], "largest_move_of_a_slab_atom_but_H_ang": 0.47, "bader_charge_e": -0.56, "atoms'_Hirshfeld_moments_muB": [0.0, 0.0, 0.0, 0.0], "moment_of_the_cell_muB": 0.0, "work_function_eV": 3.98, "binding_within_the_cluster_lifted_off_and_frozen_eV": 12.5, "binding_of_that_frozen_cluster_to_the_slab_eV": 12.56, "distance_to_its_periodic_image_ang": 9.8, "atoms_from_its_middle_ang": ["Re 0.94 1.66 -0.40", "Re 0.98 -0.97 -0.39", "Re -1.64 -0.97 -0.40", "Re -0.28 0.28 1.19"], "nearest_slab_atoms_ang": ["N 1.20 -1.17 -2.36", "N 1.20 1.94 -2.37", "N -1.96 -1.22 -2.38", "Ta -0.59 0.57 -2.15", "Ta -0.34 -2.80 -2.09", "Ta 2.86 0.40 -2.14", "Ta -0.38 3.53 -2.18", "Ta -3.51 0.37 -2.20", "Ta 2.76 3.45 -2.21", "Ta 2.77 -2.77 -2.23", "Ta -3.49 -2.75 -2.23"]}, "reacted": {"shape": "planar", "distances_between_neighbours_ang": [2.43, 2.45, 2.45], "each_atom's_nearest_in_the_slab_ang": ["N 1.90", "N 1.96", "N 1.96", "N 1.90"], "heights_over_the_clean_slab's_highest_atom_but_H_ang": [1.43, 1.52, 1.52, 1.43], "slab_bonds_parted": {"N–Ta": 6}, "largest_move_of_a_slab_atom_but_H_ang": 1.75, "bader_charge_e": -0.31, "atoms'_Hirshfeld_moments_muB": [0.0, 0.0, 0.0, 0.0], "moment_of_the_cell_muB": 0.0, "work_function_eV": 4.18, "distance_to_its_periodic_image_ang": 8.0, "atoms_from_its_middle_ang": ["Re -2.53 1.62 -0.04", "Re -0.11 1.21 0.04", "Re 0.11 -1.21 0.04", "Re 2.53 -1.62 -0.04"], "nearest_slab_atoms_ang": ["N -4.42 1.61 -0.30", "N 4.42 -1.61 -0.30", "N -0.11 -1.60 -1.87", "N 0.11 1.60 -1.87", "Ta -1.72 0.00 -1.80", "Ta 1.72 0.00 -1.80", "Ta 1.57 -3.18 -1.79", "Ta -1.57 3.18 -1.79", "Ta -4.60 0.16 -1.70", "Ta 4.60 -0.16 -1.70", "Ta 4.62 -3.08 -1.72", "Ta -4.62 3.08 -1.72", "Ta -1.65 -3.22 -1.84", "Ta 1.65 3.22 -1.84"]}}, "lone_adatom": {"binding_against_the_free_atom_eV": {"PBEsol": 4.99, "r²SCAN+rVV10": 4.25, "RPBE": 3.51}, "in_PBEsol": {"each_atom's_nearest_in_the_slab_ang": ["N 1.94"], "heights_over_the_clean_slab's_highest_atom_but_H_ang": [1.4], "largest_move_of_a_slab_atom_but_H_ang": 0.48, "bader_charge_e": -0.36, "atoms'_Hirshfeld_moments_muB": [0.0], "moment_of_the_cell_muB": 0.0, "work_function_eV": 3.44}}, "free_atom's_unpaired_electrons": {"PBEsol": 5.0, "r²SCAN+rVV10": 5.0, "RPBE": 5.0}, "bulk_metal_cohesive_energy_eV": {"PBEsol": 8.79, "r²SCAN+rVV10": 7.96, "RPBE": 7.05}, "clean_slab_in_PBEsol": {"work_function_eV": 3.39}, "other_runs": "Those of the lone adatom, the clean slab and the other references are in this pair's record of two atoms, and each smaller cluster's in its own.", "notes_on_the_results": {"doubts": ["With 1, 2, 3 and 4 Re a reacted structure lies lower in PBEsol, so the intact ones that the energies use are only metastable.", "The program questioned the state or energy of the flat cluster in r²SCAN+rVV10 (unconfirmed_state).", "The clean slab is magnetic in r²SCAN+rVV10, which may be an artefact, and the energies there include whatever of that magnetism the metal quenches."]}, "run_times": ["relaxations with a learned potential, and not DFT, 5 runs (100 atoms): 1 to 26 s each on one shared H100.", "search for a cluster's structures on the learned potential PET-MAD-S v1.6.0 (100 atoms): 578 s on 8 vCPUs (AMD EPYC).", "search for a cluster's structures on the learned potential PET-OMat-S v1.0.0 (100 atoms): 616 s on 8 vCPUs (AMD EPYC).", "PBEsol points of a first look at a cluster, in the DFT code, 8 runs (100 atoms): 190 to 497 s each on 16 vCPUs (AMD EPYC, AMD EPYC 9755, Intel Xeon).", "PBEsol points of a first look at a cluster (first steps chosen on PET-MAD-S v1.6.0, corrected to them), in the DFT code, 7 runs (100 atoms): 241 to 459 s each on 16 vCPUs (AMD EPYC, AMD EPYC 9755, Intel Xeon 6975P-C).", "PBEsol points of a first look at a cluster (first steps chosen on PET-OMat-S v1.0.0, corrected to them), in the DFT code, 5 runs (100 atoms): 245 to 639 s each on 16 vCPUs (AMD EPYC, AMD EPYC 9755, Intel Xeon, Intel Xeon 6975P-C).", "PBEsol points that relax a cluster, in the DFT code (100 atoms): 361 s on 8 vCPUs (Intel Xeon).", "PBEsol points that relax a cluster (first steps chosen on PET-MAD-S v1.6.0, corrected to them), in the DFT code, 5 runs (100 atoms): 694 to 1,538 s each on 8 vCPUs (AMD EPYC, Intel Xeon).", "PBEsol points that relax a cluster (first steps chosen on PET-OMat-S v1.0.0, corrected to them), in the DFT code (100 atoms): 337 s on 8 vCPUs (AMD EPYC).", "PBEsol points that relax a cluster, with the search for lower states, in the DFT code (100 atoms): 879 s on 32 vCPUs (Intel Xeon).", "PBEsol points that relax a cluster, with the search for lower states (first steps chosen on PET-MAD-S v1.6.0, corrected to them), in the DFT code, 2 runs (100 atoms): 573 to 858 s each on 32 vCPUs (AMD EPYC).", "r²SCAN+rVV10 points that relax a cluster, with the search for lower states, in the DFT code, 3 runs (100 atoms): 3,513 to 8,630 s each on 32 vCPUs (AMD EPYC).", "RPBE points that relax a cluster, with the search for lower states, in the DFT code (100 atoms): 2,379 s on 32 vCPUs (AMD EPYC).", "PBEsol single points of a cluster lifted off its slab, with the search for lower states, in the DFT code, 2 runs (4 atoms): 127 to 130 s each on 8 vCPUs (AMD EPYC 9755, Intel Xeon).", "r²SCAN+rVV10 points that relax a cluster, with the search for lower states (first steps chosen on PET-MAD-S v1.6.0, corrected to them), in the DFT code (100 atoms): 3,609 s on 32 vCPUs (AMD EPYC).", "RPBE points that relax a cluster, with the search for lower states (first steps chosen on PET-MAD-S v1.6.0, corrected to them), in the DFT code (100 atoms): 1,973 s on 32 vCPUs (AMD EPYC)."]}